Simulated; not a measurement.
{"series": "Selective deposition: Ru(EtCp)(NC₄H₄) [(ethylcyclopentadienyl)(pyrrolyl)ruthenium] on a layer of SiMe₂(NMe₂)₂ [bis(dimethylamino)dimethylsilane] on each surface", "what_changes": "the surface", "about": "These values are gathered from the members' own records, and the series may have further members that aren't given here. A pair of members is compared in the methods that have both. The methods disagree on it if two put it in opposite orders, each by more than any stated margin, and it's otherwise too close to tell if one is within that margin. Signs are counted likewise. A percentage is null where the mean size is within the margin. Agreement between methods doesn't show that they're right.", "quantities": [{"quantity": "the whole precursor's adsorption energy on the full layer, in eV", "methods_and_checks": ["Plane-wave PAW DFT on slabs in the DFT code. Learned potentials proposed the structures, r²SCAN+rVV10 converged them, and any other method is a single point on those. Energies have no zero-point terms. Each member has the fastest of its searched reactions, by transition-state theory at 250 °C and 10 Pa, so the sort can change along the series. A product can fall back until its by-product leaves, or until a further step uses it up, which is assumed to take a second. An H atom that splits off an arriving molecule on a metal is assumed not to return. The layer is one packing in a small periodic cell, on an ideal slab, and a missing molecule repeats in every cell. A real layer has a range of gaps, and boundaries and dirt, and can spread aside to make room. A co-reactant can also change it, as by hydrolysing a silane's remaining ligands. So these numbers don't say whether a real film grows. No barrier in a layer has been checked against a measurement. Forty cases on layers were searched again, from another seed and with twice the effort. In r²SCAN+rVV10, 76 bound states moved by 0.06 eV on average (5% of the binding), and three were lower by 0.2 to 0.9 eV. 126 reactions' tops moved by 0.15 eV (13% of their mean distance from the gas's level): 12 were lower by 0.2 to 1.3 eV, and 14 higher by 0.2 to 1.0. So the fastest rate at 250 °C moved over a hundredfold on 17 of 75 faces. Both searches share their potentials and their rules for sites, and can miss the same path. These are calculated steps on ideal slabs, and no forecast of whether or where a film grows, even where the methods agree. A rule that we built on such steps called 22 of 50 published cases of selective deposition rightly (44%), where always saying “no selectivity” gets 25."], "members": [{"member": "amorphous SiO₂ with 4.1 OH per nm²", "r²SCAN+rVV10": -0.68, "rev-vdW-DF2": -0.62, "optB88-vdW": -0.96, "HSE06-D3(BJ)": -0.73, "ωB97M-V": -0.82}, {"member": "bare Ru(0001)", "note": "It binds more strongly beyond a barrier to its entry.", "r²SCAN+rVV10": -0.76, "rev-vdW-DF2": -0.64, "optB88-vdW": -0.89}, {"member": "bare TiN(100)", "r²SCAN+rVV10": -0.71, "rev-vdW-DF2": -0.54, "optB88-vdW": -0.8}]}, {"quantity": "the energy of the fastest reaction's top on the full layer, from the reactants, in eV", "methods_and_checks": ["Plane-wave PAW DFT on slabs in the DFT code. Learned potentials proposed the structures, r²SCAN+rVV10 converged them, and any other method is a single point on those. Energies have no zero-point terms. Each member has the fastest of its searched reactions, by transition-state theory at 250 °C and 10 Pa, so the sort can change along the series. A product can fall back until its by-product leaves, or until a further step uses it up, which is assumed to take a second. An H atom that splits off an arriving molecule on a metal is assumed not to return. The layer is one packing in a small periodic cell, on an ideal slab, and a missing molecule repeats in every cell. A real layer has a range of gaps, and boundaries and dirt, and can spread aside to make room. A co-reactant can also change it, as by hydrolysing a silane's remaining ligands. So these numbers don't say whether a real film grows. No barrier in a layer has been checked against a measurement. Forty cases on layers were searched again, from another seed and with twice the effort. In r²SCAN+rVV10, 76 bound states moved by 0.06 eV on average (5% of the binding), and three were lower by 0.2 to 0.9 eV. 126 reactions' tops moved by 0.15 eV (13% of their mean distance from the gas's level): 12 were lower by 0.2 to 1.3 eV, and 14 higher by 0.2 to 1.0. So the fastest rate at 250 °C moved over a hundredfold on 17 of 75 faces. Both searches share their potentials and their rules for sites, and can miss the same path. These are calculated steps on ideal slabs, and no forecast of whether or where a film grows, even where the methods agree. A rule that we built on such steps called 22 of 50 published cases of selective deposition rightly (44%), where always saying “no selectivity” gets 25."], "members": [{"member": "amorphous SiO₂ with 4.1 OH per nm²", "note": "O–H* + Ru(EtCp)(NC₄H₄) → O–Ru(EtCp)* + pyrrole. It rises to its products."}, {"member": "bare Ru(0001)", "note": "Ru(EtCp)(NC₄H₄) → C₁₁H₁₂NRu* + H*, by C–H scission.", "r²SCAN+rVV10": 0.56, "rev-vdW-DF2": 0.88, "optB88-vdW": 0.8}, {"member": "bare TiN(100)", "note": "Ru(EtCp)(NC₄H₄) → C₁₁H₁₂NRu* + H*, by C–H scission, on the face's metal atoms.", "r²SCAN+rVV10": 1.04, "rev-vdW-DF2": 1.31, "optB88-vdW": 0.98}]}, {"quantity": "the whole precursor's adsorption energy on the layer with one molecule missing, in eV", "methods_and_checks": ["Plane-wave PAW DFT on slabs in the DFT code. Learned potentials proposed the structures, r²SCAN+rVV10 converged them, and any other method is a single point on those. Energies have no zero-point terms. Each member has the fastest of its searched reactions, by transition-state theory at 250 °C and 10 Pa, so the sort can change along the series. A product can fall back until its by-product leaves, or until a further step uses it up, which is assumed to take a second. An H atom that splits off an arriving molecule on a metal is assumed not to return. The layer is one packing in a small periodic cell, on an ideal slab, and a missing molecule repeats in every cell. A real layer has a range of gaps, and boundaries and dirt, and can spread aside to make room. A co-reactant can also change it, as by hydrolysing a silane's remaining ligands. So these numbers don't say whether a real film grows. No barrier in a layer has been checked against a measurement. Forty cases on layers were searched again, from another seed and with twice the effort. In r²SCAN+rVV10, 76 bound states moved by 0.06 eV on average (5% of the binding), and three were lower by 0.2 to 0.9 eV. 126 reactions' tops moved by 0.15 eV (13% of their mean distance from the gas's level): 12 were lower by 0.2 to 1.3 eV, and 14 higher by 0.2 to 1.0. So the fastest rate at 250 °C moved over a hundredfold on 17 of 75 faces. Both searches share their potentials and their rules for sites, and can miss the same path. These are calculated steps on ideal slabs, and no forecast of whether or where a film grows, even where the methods agree. A rule that we built on such steps called 22 of 50 published cases of selective deposition rightly (44%), where always saying “no selectivity” gets 25."], "members": [{"member": "amorphous SiO₂ with 4.1 OH per nm²", "r²SCAN+rVV10": -1.03, "rev-vdW-DF2": -1.01, "optB88-vdW": -1.37, "HSE06-D3(BJ)": -1.21, "ωB97M-V": -1.09}, {"member": "bare Ru(0001)", "r²SCAN+rVV10": -1.56, "rev-vdW-DF2": -1.31, "optB88-vdW": -1.57}, {"member": "bare TiN(100)", "r²SCAN+rVV10": -2.64, "rev-vdW-DF2": -2.34, "optB88-vdW": -2.69}], "agreement": {"margin": 0.1, "all methods": {"on_each_member's_sign": {"agree": 3, "disagree": 0}, "on_each_pair's_order": {"agree": 3, "disagree": 0}}, "rev-vdW-DF2 against r²SCAN+rVV10": {"on_each_member's_sign": {"agree": 3, "disagree": 0}, "on_each_pair's_order": {"agree": 3, "disagree": 0}, "mean_difference": 0.19, "mean_absolute_difference_as_percent_of_the_mean_size": 10.9, "mean_absolute_difference_in_changes_between_members_as_percent_of_their_mean_size": 17.4}, "optB88-vdW against r²SCAN+rVV10": {"on_each_member's_sign": {"agree": 3, "disagree": 0}, "on_each_pair's_order": {"agree": 3, "disagree": 0}, "mean_difference": -0.133, "mean_absolute_difference_as_percent_of_the_mean_size": 7.6, "mean_absolute_difference_in_changes_between_members_as_percent_of_their_mean_size": 20.5}}}, {"quantity": "the energy of the fastest reaction's top on the layer with one molecule missing, from the reactants, in eV", "methods_and_checks": ["Plane-wave PAW DFT on slabs in the DFT code. Learned potentials proposed the structures, r²SCAN+rVV10 converged them, and any other method is a single point on those. Energies have no zero-point terms. Each member has the fastest of its searched reactions, by transition-state theory at 250 °C and 10 Pa, so the sort can change along the series. A product can fall back until its by-product leaves, or until a further step uses it up, which is assumed to take a second. An H atom that splits off an arriving molecule on a metal is assumed not to return. The layer is one packing in a small periodic cell, on an ideal slab, and a missing molecule repeats in every cell. A real layer has a range of gaps, and boundaries and dirt, and can spread aside to make room. A co-reactant can also change it, as by hydrolysing a silane's remaining ligands. So these numbers don't say whether a real film grows. No barrier in a layer has been checked against a measurement. Forty cases on layers were searched again, from another seed and with twice the effort. In r²SCAN+rVV10, 76 bound states moved by 0.06 eV on average (5% of the binding), and three were lower by 0.2 to 0.9 eV. 126 reactions' tops moved by 0.15 eV (13% of their mean distance from the gas's level): 12 were lower by 0.2 to 1.3 eV, and 14 higher by 0.2 to 1.0. So the fastest rate at 250 °C moved over a hundredfold on 17 of 75 faces. Both searches share their potentials and their rules for sites, and can miss the same path. These are calculated steps on ideal slabs, and no forecast of whether or where a film grows, even where the methods agree. A rule that we built on such steps called 22 of 50 published cases of selective deposition rightly (44%), where always saying “no selectivity” gets 25."], "members": [{"member": "amorphous SiO₂ with 4.1 OH per nm²", "note": "O–H* + Ru(EtCp)(NC₄H₄) → O–Ru(EtCp)* + pyrrole. It rises to its products."}, {"member": "bare Ru(0001)", "note": "Ru(EtCp)(NC₄H₄) → Ru(EtCp)* + NC₄H₄*.", "r²SCAN+rVV10": -0.22, "rev-vdW-DF2": -0.01, "optB88-vdW": -0.2}, {"member": "bare TiN(100)", "note": "Ru(EtCp)(NC₄H₄) → C₁₁H₁₂NRu* + H*, by C–H scission, on the face's metal atoms.", "r²SCAN+rVV10": -0.81, "rev-vdW-DF2": -0.51, "optB88-vdW": -0.83}], "agreement": {"margin": 0.1, "all methods": {"on_each_member's_sign": {"agree": 1, "disagree": 0, "too_close_to_tell": 1}, "on_each_pair's_order": {"agree": 1, "disagree": 0}}, "rev-vdW-DF2 against r²SCAN+rVV10": {"on_each_member's_sign": {"agree": 1, "disagree": 0, "too_close_to_tell": 1}, "on_each_pair's_order": {"agree": 1, "disagree": 0}, "mean_difference": 0.255, "mean_absolute_difference_as_percent_of_the_mean_size": 49.5, "mean_absolute_difference_in_changes_between_members_as_percent_of_their_mean_size": 15.3}, "optB88-vdW against r²SCAN+rVV10": {"on_each_member's_sign": {"agree": 2, "disagree": 0}, "on_each_pair's_order": {"agree": 1, "disagree": 0}, "mean_difference": 0.0, "mean_absolute_difference_as_percent_of_the_mean_size": 3.9, "mean_absolute_difference_in_changes_between_members_as_percent_of_their_mean_size": 6.8}}}]}